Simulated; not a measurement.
{"formula": "CmCoH6", "space_group": "R-3m", "property": "Bader charges", "method": {"name": "r²SCAN, with Bader's analysis of the density", "program": "our DFT code", "known_error": "In our tests on over 100 crystals, our DFT code's and VASP's mean charges of an element differed by 0.01 e in the median, and by about 0.3 e at most, in perchlorates, where our DFT code's match a calculation with all the electrons."}, "notes": ["A Bader charge is not an oxidation state: in a salt it's usually smaller, and in an alloy it also counts how the atoms share the space.", "Our own script averages the atoms' charges, and gives any maximum of the density on a bond between two like atoms of a non-metal or metalloid to those atoms.", "The values leave out spin–orbit coupling.", "The remaining notes are on the crystal's structure and ground state.", "Nearly all the compounds of Cm from which the hull is built are copies of like elements' compounds, so a missing competing phase is likelier than usual.", "The gap in r²SCAN is typically 20 to 30% too narrow, by our tests.", "With spin–orbit coupling a gap in r²SCAN is usually too narrow, so it needn't be nearer the real one than the gap without.", "r²SCAN can choose the wrong magnetic order, or give one to a crystal that really has none."], "caution": "The crystal's structure or ground state is in some doubt; see the notes after the results.", "values": {"mean_charges_e": {"Cm": 1.95, "Co": 0.33, "H": -0.38}, "mean_basin_volumes_Å3": {"Cm": 17.9, "Co": 10.5, "H": 5.6}}, "structure": {"cell": {"a": 4.378, "c": 11.18}, "sites": [["Cm", "3a", 0, 0, 0], ["Co", "3b", 0, 0, 0.5], ["H", "18h", 0.1671, 0.8329, 0.241]], "relaxed_in": "r²SCAN", "starting_structure": "a guess, made by putting other elements into another crystal's structure, with its cell estimated from like compounds, by learned potentials and a fit to DFT's volumes"}, "ground_state": {"method": "r²SCAN", "program": "our DFT code", "energy_above_hull_meV_per_atom": 0, "magnetic_order": "ferromagnetic", "kind_of_order_is_decided_in_this_method": false}, "notes_on_the_results": {"notes": ["The remaining notes are on the crystal's structure and ground state.", "The magnetic order is undecided, since the lowest states are too close to rank with confidence.", "The gap depends on the order: in r²SCAN and on the same k-points, another state, with opposed spins and no net moment, has a gap that is 0.67 eV wider."]}, "run_times": {"this_property": ["Our DFT code, r²SCAN single point with Bader charges (8 atoms, 700 k-points, spin-polarised): 30 s on 4 vCPUs (Intel Xeon)."]}}